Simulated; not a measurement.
{"material": "P6/mmm YSi₂(11-20) on R-3c Al₂O₃(0001)", "family": "metals on semiconductors and insulators", "design": {"substrate": "Al2O3", "film": "YSi2 P6/mmm", "fit": 1}, "method": "One abrupt interface between two stoichiometric slabs in vacuum, at 0 K, with the film strained to the substrate. Indices are on the axes of each space group's standard setting. Each crystal was relaxed beforehand in r²SCAN+rVV10 in VASP. The learned potential PET-MAD ranked its faces and endings, and with D3 chose the arrangement, and but for magnetic metals and some other magnets set the film's thinning and inner displacements and each slab's far face, which DFT holds as they are. r²SCAN+rVV10 in our DFT code (PAW, 480 eV, dipole correction) relaxed up to 6 Å on each side of the interface, and the same atoms of each slab alone, for up to three pairs of endings. The values are those of the pair with the highest work of separation less the cost of its two cuts, which is the potential's less what the bare slabs gain in DFT. Band edges are those of the unstrained bulk crystals in HSE06, plus any spin–orbit shift from r²SCAN in VASP, lined up by the atoms' potentials in each slab's middle, and followed to the interface along any field there.", "check_against_measurements": {"summary": "The barriers were compared with published measurements on 249 pairs, whatever face was measured and with a pair's two barriers related by its measured gap, and were 0.45 eV off for electrons and 0.53 for holes (root mean square), with the largest misses on wide gaps. Their differences between two substrates under one metal beat predicting none, though for electrons only narrowly without the gaps of over 5 eV, but those between two metals on one substrate didn't: they were 0.44 eV off against 0.38, though 70% of those measured at 0.2 eV or more had the right sign. The works were compared with those of 62 pairs, mostly from liquid drops on ceramics or glass and then raised by 28% (the median by which the solid metals' calculated surface energies exceed their liquids' measured surface tensions), and were 0.76 J/m² too high on average, most of all on nitrides, SiC and diamond, and their differences were worse than predicting none (1.04 against 0.54 J/m²). The dipole is unchecked. Where two metals' barriers were calculated to differ by 0.65 eV or more, the measured difference was typically a third of that, so a ranking of metals is the calculation's, and may not hold in real contacts. The 25 electron barriers that were calculated at 0.6 eV or less, with 1.5 eV or more for holes, were 0.5 eV too low on average. About a fifth of the library was added after this comparison: most of its magnets, ordered alloys and semimetals, every crystal of over 24 atoms, and those with Pr, Nd or a noble gas. Eleven electron barriers with those metals, seven of them Cr's, were then 0.77 eV off, or 0.43 without Cr on BN, which was 2.2 eV too low. Three more were stopped unfinished.", "properties": {"electron barrier": {"bar": "missed, with an error in a change of substrate of 0.63 eV, against a bar of 0.40 and 1.31 for predicting no change", "least_change_taken_as_resolved": "0.65 eV"}, "hole barrier": {"bar": "missed, with an error in a change of substrate of 0.80 eV, against a bar of 0.40 and 1.71 for predicting no change", "least_change_taken_as_resolved": "0.8 eV"}}, "failed": {"a barrier's change between two metals on one substrate": "an error of 0.44 eV, against a bar of 0.40 and 0.38 for predicting no change", "work of separation": "an error in a change of 1.04 J/m², against a bar of 0.45 and 0.54 for predicting no change"}}, "known_limit": "Against measurements of liquid metals on crystals with a gap, this method's works of separation did worse than predicting no change. They are those of ideal, clean faces, and can be many times the measured ones, above all on diamond, SiC and nitrides. Our DFT code often warns that a k-mesh, which is shifted off Γ, lacks the crystal's symmetry. For 107 bulk crystals with that warning, the HSE06 gaps were within 0.1 eV of VASP's. Its effect on the slabs is untested.", "warnings": ["Nothing tests how far the two crystals would react in time, or whether this interface could be grown. Other faces, endings or oxygen contents can give very different values."], "caution": "Some of these results are doubtful; see the notes after them.", "substrate": {"formula": "Al2O3", "space_group": "R-3c", "lattice_lengths_A": [4.749, 4.749, 12.952], "face": "(0001)", "cells_in_the_ending": 1, "outer_planes_before_relaxing": "Al, O₃ at 0.8 Å, Al at 1.7 Å, Al at 2.2 Å", "on_the_relaxed_bare_face": "each element's outermost atom lies at a depth of 0.0 Å for Al and 0.2 Å for O", "hse06_gap_eV": 8.2, "r2scan_rvv10_gap_without_spin_orbit_coupling_eV": 7.18, "spin_orbit_coupling_included": false, "bare_ionisation_energy_eV": 7.6, "bare_electron_affinity_eV": -0.6}, "film": {"formula": "YSi2", "space_group": "P6/mmm", "lattice_lengths_A": [4.067, 4.067, 3.975], "face": "(11-20)", "cells_in_the_ending": 1, "outer_planes_before_relaxing": "YSi₂, YSi₂ at 2.0 Å", "on_the_relaxed_bare_face": "each element's outermost atom lies at a depth of 0.0 Å for Si and 0.3 Å for Y", "note": "The lattice lengths are the unstrained crystal's, and the bare levels the strained film's.", "bare_work_function_eV": 3.89}, "fit": "2 cells of YSi₂(11-20) on 3 of Al₂O₃(0001), with [1-101] along [10-10], in 58.6 Å² and 156 atoms; the film is strained by +3.5% and +1.1% in the plane and −2.0% along its normal", "values": {"electron_barrier_eV": 4.34, "hole_barrier_eV": 3.86, "work_of_separation_J_per_m2": 1.21, "shortest_distance_across_A": 2.33, "interface_dipole_eV": 0.14}, "standard_errors": {}, "definitions": {"electron_barrier_eV": "The substrate's conduction edge less the Fermi level.", "hole_barrier_eV": "The Fermi level less the substrate's valence edge.", "work_of_separation_J_per_m2": "The energy to part the interface into two relaxed slabs, with the film still strained.", "shortest_distance_across_A": "The shortest distance between an atom of the substrate and one of the film.", "interface_dipole_eV": "How far joining raises the film's levels against the substrate's, from where a common vacuum level puts them."}, "search": ["the learned potential PET-MAD, with D3's dispersion, relaxed 32 placings, and has a work of separation of 1.25 J/m² for this one", "Al₂O₃ ends, before relaxing and in one cell of its face, in Al, O₃ at 0.8 Å, Al at 1.7 Å, Al at 2.2 Å", "YSi₂ ends, before relaxing and in one cell of its face, in YSi₂, YSi₂ at 2.0 Å"], "other_endings": [], "bonding": "shortest distance across 2.33 Å (Y–O, the film's atom first); contacts within 1.17 times their covalent radii and 0.7 Å of both atoms' shortest: Y–O 6.8 per nm² at 2.33–2.53 Å, Si–Al 5.1 per nm² at 2.45–2.65 Å, Y–Al 1.7 per nm² at 3.10 Å", "structure": {"cell_A": [[0.0, 8.226, 0.0], [-7.124, -4.113, 0.0], [0.0, 0.0, 43.2]], "symbols": "Al O O O Al Al O O O Al Al O O O Al Al O O O Al Al O O O Al Al O O O Al Al O O O Al Al O O O Al Al O O O Al Al O O O Al Al O O O Al Al O O O Al Al O O O Al Al O O O Al Al O O O Al Al O O O Al Al O O O Al Al O O O Al Al O O O Al Al O O O Al Al O O O Al Al O O O Al Al O O O Al Al O O O Al Y Si Si Y Si Si Y Si Si Y Si Si Y Si Si Y Si Si Y Si Si Y Si Si Y Si Si Y Si Si Y Si Si Y Si Si", "substrate_atoms": 120, "positions_from_the_learned_potential_A": [[-4.75, 2.74, 7.55], [-3.95, 1.27, 7.75], [-3.87, 4.17, 7.75], [-1.68, 2.78, 7.75], [-2.37, 1.37, 8.63], [-7.12, 4.11, 8.89], [-3.11, 0.09, 9.89], [-0.9, 1.37, 9.89], [-3.11, 2.65, 9.89], [-4.75, 2.74, 10.77], [-2.37, 1.37, 11.23], [-4.02, 4.0, 12.07], [-6.2, 2.74, 12.07], [-4.02, 1.48, 12.07], [-2.37, 4.11, 12.91], [-4.75, 2.74, 13.39], [-3.1, 2.85, 14.23], [-5.67, 4.11, 14.23], [-0.73, 1.26, 14.23], [-2.37, 1.37, 15.07], [-4.75, 0.0, 15.55], [-1.65, 2.63, 16.39], [-3.83, 1.37, 16.39], [-1.65, 0.11, 16.39], [-4.75, 2.74, 17.23], [-2.37, 1.37, 17.71], [-5.48, 1.48, 18.55], [-3.29, 2.74, 18.55], [-5.48, 4.0, 18.55], [-2.37, 4.11, 19.37], [-4.75, 2.74, 19.87], [-4.01, 1.27, 20.67], [-3.85, 4.15, 20.72], [-1.66, 2.86, 20.67], [-2.37, 1.4, 21.67], [-4.75, -0.0, 21.94], [-3.19, 0.14, 22.78], [-0.86, 1.36, 22.77], [-3.08, 2.73, 22.8], [-4.7, 2.61, 23.37], [-7.12, -1.37, 7.55], [-6.32, -2.84, 7.75], [-6.25, 0.06, 7.75], [-4.05, -1.33, 7.75], [-4.75, 5.48, 8.63], [-2.37, 4.11, 8.89], [-5.49, 4.2, 9.89], [-3.27, 5.48, 9.89], [-5.49, -1.46, 9.89], [-7.12, -1.37, 10.77], [-4.75, -2.74, 11.23], [-6.4, -0.11, 12.07], [-1.45, 2.74, 12.07], [-6.4, -2.63, 12.07], [-4.75, -0.0, 12.91], [-7.12, -1.37, 13.39], [-5.48, -1.26, 14.23], [-0.92, 4.11, 14.23], [-3.1, 5.37, 14.23], [-4.75, 5.48, 15.07], [-7.12, 4.11, 15.55], [-4.02, -1.48, 16.39], [-6.2, -2.74, 16.39], [-4.02, 4.22, 16.39], [-0.0, 2.74, 17.23], [-4.75, 5.48, 17.71], [-0.73, 1.48, 18.55], [-5.67, -1.37, 18.55], [-0.73, 4.0, 18.55], [-4.75, 0.01, 19.37], [-0.01, 2.74, 19.86], [-6.36, -2.86, 20.72], [-6.22, -0.02, 20.7], [-4.02, -1.28, 20.7], [-4.74, -2.73, 21.6], [-7.11, 4.11, 22.03], [-5.49, 4.19, 23.01], [-3.25, 5.5, 22.93], [-5.44, -1.46, 22.91], [-0.04, 2.76, 23.33], [-2.37, -1.37, 7.55], [-1.57, 5.38, 7.75], [-1.5, 0.06, 7.75], [-6.43, 2.78, 7.75], [-7.12, 1.37, 8.63], [-4.75, -0.0, 8.89], [-0.74, 4.2, 9.89], [-5.65, 1.37, 9.89], [-0.74, 6.76, 9.89], [-2.37, 6.85, 10.77], [-0.0, 5.48, 11.23], [-1.65, -0.11, 12.07], [-3.83, -1.37, 12.07], [-1.65, 5.6, 12.07], [-0.0, 8.23, 12.91], [-2.37, 6.85, 13.39], [-0.73, 6.97, 14.23], [-3.29, -0.0, 14.23], [-5.48, 1.26, 14.23], [-0.0, 5.48, 15.07], [-2.37, 4.11, 15.55], [-6.4, 2.63, 16.39], [-1.45, 5.48, 16.39], [-6.4, 0.11, 16.39], [-2.37, 6.85, 17.23], [-7.12, 1.37, 17.71], [-3.1, 5.6, 18.55], [-0.92, 6.85, 18.55], [-3.1, -0.11, 18.55], [-0.01, -0.0, 19.4], [-2.37, -1.36, 19.86], [-1.63, 5.43, 20.76], [-1.45, -0.02, 20.73], [-6.39, 2.84, 20.78], [-7.1, 1.34, 21.7], [-2.37, 4.13, 21.97], [-0.79, 4.21, 22.81], [-5.63, 1.3, 22.79], [-0.66, 6.91, 23.15], [-2.39, -1.24, 23.36], [-5.69, -0.18, 35.35], [-1.51, 4.91, 35.64], [-6.31, -3.21, 35.65], [-0.35, 7.02, 33.64], [-6.87, -2.26, 33.58], [-0.95, 3.95, 33.58], [-5.69, -0.18, 31.58], [-1.54, 4.98, 31.59], [-6.27, -3.29, 31.59], [-0.32, 7.07, 29.61], [-6.83, -2.26, 29.56], [-0.94, 3.87, 29.65], [-5.74, -0.13, 27.65], [-1.51, 5.05, 27.76], [-6.31, -3.18, 27.42], [-0.32, 6.99, 25.72], [-0.13, 2.32, 25.75], [-1.58, 4.19, 25.65], [-2.13, 1.88, 35.35], [-5.07, 2.86, 35.64], [-2.75, -1.15, 35.65], [-3.91, 4.96, 33.64], [-3.3, -0.2, 33.58], [-4.51, 1.89, 33.58], [-2.13, 1.88, 31.58], [-5.1, 2.92, 31.59], [-2.71, -1.23, 31.59], [-3.93, 4.97, 29.66], [-3.32, -0.17, 29.62], [-4.53, 1.83, 29.62], [-2.18, 1.89, 27.7], [-5.0, 3.04, 27.66], [-2.83, -1.26, 27.63], [-4.67, 5.49, 24.78], [-3.26, -0.19, 25.62], [-4.58, 1.85, 25.73]], "relaxed_positions_A": [[-4.75, 2.74, 7.55], [-3.95, 1.27, 7.75], [-3.87, 4.17, 7.75], [-1.68, 2.78, 7.75], [-2.37, 1.37, 8.63], [-7.12, 4.11, 8.89], [-3.11, 0.09, 9.89], [-0.9, 1.37, 9.89], [-3.11, 2.65, 9.89], [-4.75, 2.74, 10.77], [-2.37, 1.37, 11.23], [-4.02, 4.0, 12.07], [-6.2, 2.74, 12.07], [-4.02, 1.48, 12.07], [-2.37, 4.11, 12.91], [-4.75, 2.74, 13.39], [-3.1, 2.85, 14.23], [-5.67, 4.11, 14.23], [-0.73, 1.26, 14.23], [-2.37, 1.37, 15.07], [-4.75, 0.0, 15.55], [-1.65, 2.63, 16.39], [-3.83, 1.37, 16.39], [-1.65, 0.11, 16.39], [-4.75, 2.74, 17.23], [-2.37, 1.37, 17.71], [-5.48, 1.48, 18.55], [-3.29, 2.74, 18.55], [-5.48, 4.0, 18.55], [-2.37, 4.11, 19.37], [-4.75, 2.74, 19.87], [-4.01, 1.27, 20.67], [-3.85, 4.15, 20.72], [-1.66, 2.86, 20.67], [-2.37, 1.4, 21.67], [-4.76, -0.01, 21.94], [-3.19, 0.14, 22.76], [-0.86, 1.35, 22.78], [-3.09, 2.73, 22.8], [-4.7, 2.61, 23.37], [-7.12, -1.37, 7.55], [-6.32, -2.84, 7.75], [-6.25, 0.06, 7.75], [-4.05, -1.33, 7.75], [-4.75, 5.48, 8.63], [-2.37, 4.11, 8.89], [-5.49, 4.2, 9.89], [-3.27, 5.48, 9.89], [-5.49, -1.46, 9.89], [-7.12, -1.37, 10.77], [-4.75, -2.74, 11.23], [-6.4, -0.11, 12.07], [-1.45, 2.74, 12.07], [-6.4, -2.63, 12.07], [-4.75, 0.0, 12.91], [-7.12, -1.37, 13.39], [-5.48, -1.26, 14.23], [-0.92, 4.11, 14.23], [-3.1, 5.37, 14.23], [-4.75, 5.48, 15.07], [-7.12, 4.11, 15.55], [-4.02, -1.48, 16.39], [-6.2, -2.74, 16.39], [-4.02, 4.22, 16.39], [0.0, 2.74, 17.23], [-4.75, 5.48, 17.71], [-0.73, 1.48, 18.55], [-5.67, -1.37, 18.55], [-0.73, 4.0, 18.55], [-4.75, 0.01, 19.37], [-0.0, 2.74, 19.86], [-6.36, -2.86, 20.72], [-6.21, -0.02, 20.7], [-4.03, -1.28, 20.7], [-4.74, -2.73, 21.61], [-7.11, 4.11, 22.03], [-5.49, 4.18, 23.02], [-3.25, 5.5, 22.92], [-5.44, -1.46, 22.91], [-0.04, 2.75, 23.36], [-2.37, -1.37, 7.55], [-1.57, 5.38, 7.75], [-1.5, 0.06, 7.75], [-6.43, 2.78, 7.75], [-7.12, 1.37, 8.63], [-4.75, -0.0, 8.89], [-0.74, 4.2, 9.89], [-5.65, 1.37, 9.89], [-0.74, 6.76, 9.89], [-2.37, 6.85, 10.77], [-0.0, 5.48, 11.23], [-1.65, -0.11, 12.07], [-3.83, -1.37, 12.07], [-1.65, 5.6, 12.07], [0.0, 8.23, 12.91], [-2.37, 6.85, 13.39], [-0.73, 6.97, 14.23], [-3.29, 0.0, 14.23], [-5.48, 1.26, 14.23], [0.0, 5.48, 15.07], [-2.37, 4.11, 15.55], [-6.4, 2.63, 16.39], [-1.45, 5.48, 16.39], [-6.4, 0.11, 16.39], [-2.37, 6.85, 17.23], [-7.12, 1.37, 17.71], [-3.1, 5.6, 18.55], [-0.92, 6.85, 18.55], [-3.1, -0.11, 18.55], [-0.01, -0.0, 19.4], [-2.37, -1.36, 19.87], [-1.63, 5.42, 20.76], [-1.45, -0.02, 20.73], [-6.39, 2.84, 20.79], [-7.11, 1.33, 21.7], [-2.37, 4.13, 21.98], [-0.78, 4.2, 22.81], [-5.64, 1.29, 22.8], [-0.68, 6.9, 23.16], [-2.4, -1.24, 23.36], [-5.72, -0.11, 35.36], [-1.53, 4.98, 35.66], [-6.34, -3.15, 35.66], [-0.37, 7.08, 33.65], [-6.89, -2.19, 33.59], [-0.98, 4.01, 33.59], [-5.72, -0.12, 31.59], [-1.57, 5.04, 31.6], [-6.29, -3.22, 31.6], [-0.33, 7.08, 29.64], [-6.86, -2.24, 29.55], [-0.93, 3.9, 29.68], [-5.68, -0.12, 27.73], [-1.48, 5.05, 27.75], [-6.38, -3.2, 27.39], [-0.33, 6.95, 25.67], [-0.06, 2.45, 25.79], [-1.73, 4.14, 25.67], [-2.16, 1.94, 35.36], [-5.09, 2.92, 35.66], [-2.77, -1.09, 35.66], [-3.94, 5.02, 33.65], [-3.33, -0.14, 33.59], [-4.54, 1.95, 33.59], [-2.15, 1.94, 31.59], [-5.13, 2.99, 31.6], [-2.73, -1.17, 31.6], [-3.94, 4.99, 29.66], [-3.31, -0.13, 29.62], [-4.56, 1.86, 29.65], [-2.2, 1.93, 27.73], [-5.06, 3.04, 27.69], [-2.82, -1.24, 27.66], [-4.65, 5.47, 24.78], [-3.21, -0.16, 25.64], [-4.56, 1.9, 25.76]], "largest_force_eV_per_A": 0.058}, "notes_on_the_results": {"warnings": ["The joined cell has rearranged, moving an atom of Y in YSi₂ by 1.2 Å, and another search could end elsewhere."]}, "run_times": ["structure search with the learned potential PET-MAD and D3 (156 atoms): 451 s on 16 vCPUs (Intel Xeon).", "r²SCAN+rVV10 potentials and edges of a bulk crystal in our DFT code (10 atoms): 8 s on 16 vCPUs (AMD EPYC).", "HSE06 band edges of a bulk crystal in our DFT code (10 atoms): 20 s on 16 vCPUs (Intel Xeon).", "r²SCAN+rVV10 relaxation of a slab in our DFT code, 3 runs (36 to 156 atoms): 52 to 107 s each on 16 vCPUs (AMD EPYC, Intel Xeon).", "r²SCAN+rVV10 single point of a slab in our DFT code, 3 runs (36 to 156 atoms): 44 to 351 s each on 16 vCPUs (Intel Xeon)."]}